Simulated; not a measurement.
{"property": "local vibrational modes of a defect", "host": "diamond", "formula": "C", "defect": "Al on a site of C paired with N on a site of C", "symbol": "Al_C–N_C", "charge": "-2", "space_group_of_the_host": "Fd-3m", "series": ["Local modes of N on a site of C paired with another defect, in diamond", "Local modes of Al_C–N_C in diamond, by charge", "Local modes of Al_C–N_C(-2) across hosts"], "method": "Every value is calculated by DFT, and not measured, in the plane-wave PAW program VASP 6.6.1, and is in the meta-GGA r²SCAN unless it's under another method's name. The cell has 216 sites, on the lattice of r²SCAN in our DFT code, with one mean-value k-point, a cutoff of 500 eV and the PAW files Al, C_GW_new and N_GW_new. Its charge has a uniform background, and its forces no correction for that. Each run began with a rough one in PBEsol, from neutral atoms, whose mismatch in charge can set off a BRMIX warning there. The form and spin that it starts from were the lowest at this charge in HSE06, in a search of many sites, shapes and spins in our DFT code, on an earlier build, in which this charge is stable for some Fermi levels. That leaves out states whose carrier spreads into the host's bands. Such a search misses a lower form in about 4% of cases. r²SCAN relaxed that start, and moved the light atom (N#1) by ±0.02 Å along three axes. The other force constants began as the perfect supercell's in r²SCAN, with guessed springs for new bonds. Those that a local mode needs were then calculated, by further moves along it, until at least 95% of it lay along calculated moves. That analysis is by our own code. To compare methods, r²SCAN, the screened hybrid HSE06 and the GGAs PBEsol and RPBE were each set to relax the defect in a cell of 96 sites with one k-point, and to move it there along the highest of those modes, up to three (only the highest of a degenerate set), allowing for a small change in their shape. All keep that one lattice. Each method's own would change its values. There is no dispersion term, spin–orbit coupling, temperature or zero-point expansion of the lattice.", "lab_check": "For modes of heavier atoms, r²SCAN passed a check against 45 measured lines in semiconductors, with none in an oxide. It found no mode for one. Its harmonic values of the rest were 2.0% off on average and 9% at worst, and its changes between defects in one host were 8% off, with the right sign in 269 of the 270 that were over 3%. HSE06 was about 2% off, and PBEsol and RPBE 3 to 4% too low. Over both H and heavier atoms, 45 isotope shifts were 4.6% off. Most of the measured lines were read in abstracts, reviews and tables, and no mode in a gap of the host's bands was among them.", "known_error": "Most defects' modes in such crystals differ by under 3% between this cell and a smaller one. But among those for which the smaller was given up, as here, they differed by up to 15%, and no cell larger than this one was tried. Harder PAW files at 950 eV changed 115 defects' modes by 0.5% on average and 7% at most. Moving every atom changed three defects' by at most 0.2%. A mode near a band's edge can count as local in one cell and not in another, and one can be missed if it's weakly localised, above all in a gap, or if it lies mostly on a displaced neighbour. Under 1,000 cm⁻¹ HSE06's values, which come from its forces, are now and then rough. ", "definitions": "A local mode here lies outside the perfect crystal's phonon bands (over 1% above their top, or in a gap and 2.5% clear of them), and has at least 30% of its kinetic energy on the light atoms and their neighbours. The defect's other atoms may have modes of their own, which are given apart, and only where they were calculated and lie over 2% above the bands. The point group is that of the atoms within about 3 Å of the defect, to 0.05 Å. Modes that it makes degenerate are given as one, at their mean, since the cell's shape and its k-points can split them, and can lower the point group too. Wavenumbers are harmonic unless they're called anharmonic, and are for each element's commonest isotope. Whether a mode shows in infrared absorption or Raman scattering isn't calculated. A light atom's force constants and own wavenumbers are with every other atom held, along its three principal axes, and aren't lines of a spectrum. Its quartiles are those of the wavenumbers among which its kinetic energy along that axis is shared once all atoms move. Inside the host's bands these are rough, since they rest mostly on the perfect crystal's force constants, and are no sharp lines. A small v is a vacancy.", "notes": ["In the search this charge was stable over less than 0.15 eV of Fermi levels in HSE06 and not stable in r²SCAN, so it may not occur in equilibrium.", "A smaller cell, of 96 sites, was tried first and given up. A light atom's bond came out 1.0% off the search's."], "structure_in_r²SCAN": {"shape": "One N lies 0.52 Å from a 4-fold site of C, with 2 C at 1.36 Å and 1 Al at 1.68 Å. One Al lies on a 4-fold site of C, with 1 N at 1.68 Å and 3 C at 1.78 to 1.87 Å. Those two atoms are 1.68 Å apart.", "point_group": "Cs", "atoms_Å": {"N#1": "0.000 0.000 0.000", "C#2": "-0.846 -0.921 -0.534", "C#3": "0.921 0.846 -0.534", "Al#4": "-0.673 0.673 1.379"}, "largest_force_left_eV/Å": 0.008}, "electrons_in_r²SCAN": {"net_spin_μB": 0, "least_gap_within_one_spin_at_the_k_point_eV": 1.53, "energies_of_other_net_spins_above_it_unrelaxed_with_96_sites_and_one_k_point_eV": {"2 μB": 1.98}}, "top_of_the_host's_phonon_bands_in_r²SCAN": "1349 cm⁻¹, from the force constants of a perfect cell of 216 sites.", "local_modes": [{"r²SCAN_wavenumber_cm⁻¹": 1484, "degeneracy": 1, "lies": "10% above the host's phonon bands", "shares_of_its_kinetic_energy": {"N#1": 0.52, "C#3": 0.23, "C#2": 0.22}, "moves_for_a_longest_of_1": {"N#1": "-0.71 -0.71 0.00", "C#2": "0.39 0.45 0.37", "C#3": "0.46 0.40 -0.38"}, "changes_of_bonds_with_those_moves": {"N#1–C#3": 1.62, "N#1–C#2": -1.62}, "direction_of_N#1's_move": "0° from a ⟨110⟩ direction", "isotopes_in_r²SCAN": [{"change": "¹⁵N in place of ¹⁴N at N#1", "wavenumber_cm⁻¹": 1459, "shift_cm⁻¹": -25.3}], "by_method_with_96_sites_and_one_k_point_cm⁻¹": {"r²SCAN": 1526, "HSE06": 1553, "PBEsol": 1520, "RPBE": 1516}, "methods'_range_as_%_of_their_mean": 2.4}], "light_atoms_in_r²SCAN": [{"atom": "N#1", "neighbours_Å": {"C#3": 1.36, "C#2": 1.36, "Al#4": 1.676}, "principal_axes": [{"axis": "0.71 0.71 0.00", "force_constant_eV/Å²": 71.3, "own_wavenumber_cm⁻¹": 1177, "quartiles_cm⁻¹": [600, 1480, 1480]}, {"axis": "-0.26 0.27 0.93", "force_constant_eV/Å²": 60.7, "own_wavenumber_cm⁻¹": 1085, "quartiles_cm⁻¹": [730, 1200, 1340]}, {"axis": "-0.66 0.66 -0.37", "force_constant_eV/Å²": 16.7, "own_wavenumber_cm⁻¹": 569, "quartiles_cm⁻¹": [440, 440, 580]}]}], "bonds_by_method_with_96_sites_and_one_k_point_Å": {"mean from N#1 to C#3 and C#2": {"r²SCAN": 1.352, "HSE06": 1.352, "PBEsol": 1.355, "RPBE": 1.357}}, "host_crystal": {"primitive_cell_Å": ["0.0000 1.7799 -1.7799", "-1.7799 -1.7799 0.0000", "0.0000 1.7799 1.7799"], "supercell_matrices": {"216 sites": [[-3, 0, 3], [-3, 0, -3], [-3, -6, -3]], "96 sites": [[2, 4, 4], [0, 4, 1], [-2, 0, 3]]}}, "run_times": ["r²SCAN relaxation, force constants and local modes, in VASP, in the small cell (96 atoms): 2,560 s on 16 vCPUs (AMD EPYC).", "r²SCAN relaxation, force constants and local modes, in VASP, in the main cell (216 atoms): 3,599 s on 16 vCPUs (Intel Xeon).", "r²SCAN relaxation and displacements, in VASP, in the small cell (96 atoms): 745 s on 16 vCPUs (Intel Xeon).", "HSE06 relaxation and displacements, in VASP, in the small cell (96 atoms): 683 s on 16 vCPUs (Intel Xeon).", "PBEsol relaxation and displacements, in VASP, in the small cell (96 atoms): 222 s on 16 vCPUs (AMD EPYC).", "RPBE relaxation and displacements, in VASP, in the small cell (96 atoms): 197 s on 16 vCPUs (Intel Xeon).", "r²SCAN single point at another spin, in VASP, in the small cell (96 atoms): 87 s on 16 vCPUs (AMD EPYC)."]}